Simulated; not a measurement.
{"formula": "La3Pt3Zn", "space_group": "Cmcm", "property": "plasma frequency and Fermi velocity", "method": {"name": "r²SCAN", "program": "The DFT code and BoltzTraP2 26.3.1", "known_error": "In our tests on 28 metals, its plasma frequencies missed the measured ones by 13% in the median and were mostly too high, most of all in the magnets Fe and FeSn, at 1.7 and 2.6 times the measured."}, "notes": ["BoltzTraP2 interpolated the bands from 1910 irreducible k-points. The sums over the Fermi surface are at 300 K, without spin–orbit coupling. The plasma frequency is Drude's, unscreened. All electrons are taken to have one mean free path λ, which isn't calculated. Correlations that make electrons heavier are left out."], "values": {"plasma_frequency_eV": 3.0, "rms_fermi_velocity_1e5_m_per_s": 3.43, "resistivity_times_mean_free_path_1e-16_ohm_m2": 20.8, "lowest_plasma_frequency_eV": 2.36, "highest_plasma_frequency_eV": 3.87, "resistivity_times_mean_free_path_along_best_axis_1e-16_ohm_m2": 13.2, "resistivity_times_mean_free_path_along_worst_axis_1e-16_ohm_m2": 32.1}, "structure": {"cell": {"a": 4.271, "b": 10.832, "c": 14.384}, "sites": [["La", "4c", 0, 0.0268, 0.25], ["La", "8f", 0, 0.2959, 0.1059], ["Pt", "4c", 0, 0.7521, 0.25], ["Pt", "8f", 0, 0.4202, 0.5881], ["Zn", "4a", 0, 0, 0]], "relaxed_in": "r²SCAN", "starting_structure": "a guess, made by putting other elements into another crystal's structure, and relaxing or resizing it with learned potentials"}, "ground_state": {"method": "r²SCAN", "program": "dft", "energy_above_hull_meV_per_atom": 61, "magnetic_order": "none"}, "notes_on_the_results": {"notes": ["The plasma frequency is 3.87 eV along a, 2.54 along c and 2.36 along b, with a root mean square of 3.00. On their own k-mesh, these sums have 0.70 states per eV and atom at the Fermi level.", "The resistivity times λ is 13.2 × 10⁻¹⁶ Ω m² along a, 26.9 along c and 32.1 along b, with a harmonic mean of 20.8."]}, "run_times": {"this_property": ["r²SCAN single point with band energies, 11 runs (14 atoms, 180 k-points): from 43 s (bands at 60 k-points) to 2.5 min (bands at 320 k-points) on 16 vCPUs (Intel Xeon), summing to 16 min.", "BoltzTraP2, band interpolation and Boltzmann transport, 5 runs (14 atoms): from 2 s (8 bands, 60 irreducible k-points) to 16 s (10 bands, 1,910 irreducible k-points) on 4 vCPUs (AMD EPYC), summing to 28 s.", "Together these used 4.2 vCPU-hours."]}}